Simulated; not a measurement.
{"reaction": "SiH(N(CH3)2)3 + AlH3 → SiH2(N(CH3)2)2 + AlH2(N(CH3)2)", "what": "Exchange of ligands in the gas: N(CH3)2 on Si changes places with H on the Al of AlH3.", "about": "One reaction of two uncharged molecules in the gas. The first is a precursor for atomic layer or chemical vapour deposition, a fragment of one or the product of its earlier exchanges, and the other a co-reactant, etchant, by-product or radical that it may meet. Such reactions run where doses overlap, and are only analogues of those on a surface. The reaction was listed by rule, so the same pair may react faster in another way, and its molecules may never have been made. Each is taken as a monomer, though some, such as BH3 and many of Al's, dimerise. Formulas show which atoms are joined, and no multiple bonds.", "method": {"program": "PySCF 2.15.1, in Gaussian basis sets with density fitting. Elements beyond Kr have scalar-relativistic core potentials, and lighter ones no relativity.", "search": "The learned potential OrbMol-v2 searched each molecule's shapes, conformers and spins. It sought the path from random guesses with the bonds half made, and by drawing the free molecules together, and followed each saddle down on both sides. Isomers of one complex are taken to interconvert freely.", "structures": "The lowest few forms of each molecule and the lowest path's saddles were relaxed in ωB97X-D3(BJ), in def2-TZVP with def2-SVP on C and H. So were that path's intermediates, and the reactants' complex and the deepest one where the potential binds them by over 34 kJ/mol, in one whole spin. That functional also gave the harmonic vibrations (by finite differences), the dipoles, the Mayer bond orders and the Hirshfeld charges, whose free atoms are spherical, spin-restricted Hartree–Fock ones.", "energies": "Single points on those structures in def2-TZVPD, with no counterpoise correction. ωB97M-V is the main method, and each molecule has the spin that is lowest in it. Open shells are unrestricted, and so is a singlet saddle, pair's complex or molecule with a partly filled d shell, where ωB97X-D3(BJ) finds that lower. Those states were tested for stability only in that functional, from which the others start. The d⁰ molecules of Cr, Ru and Os were tested too, unless a doubt says otherwise, but are taken as open shells only where all four functionals prefer that by 8 kJ/mol or more, since exact exchange favours it. Other singlet molecules are restricted and untested. r²SCAN has no exact exchange, and usually puts barriers too low. Spin–orbit coupling is left out, but for the levels of free O, OH and halogen atoms, which are from separate first-order PBE0 runs in our DFT code.", "thermal_terms": "Ideal gases at 1 bar, of rigid rotors with unscaled harmonic vibrations, each in one conformer. The entropy of modes under about 100 cm⁻¹ is damped by Grimme's formula. All the methods share these terms.", "rates": "Transition-state theory from the free reactants over each saddle, with Eckart's tunnelling. That is in series with their meeting, as hard spheres 5 Å across, and with the products' parting, by detailed balance with such a meeting (or for a single product, with its falling apart at kT/h). They're forward rates, in the limit of high pressure, with any complex in a steady state. An error of 10 kJ/mol changes one eightfold at 300 °C. The shared entropies' error can be tenfold too, and isn't in the spread."}, "known_errors": ["Against measurements on small molecules, ωB97M-V missed three of our five marks. Its reaction enthalpies are off by 7 kJ/mol on average (8%) in 27 cases with no transition metal, which passed, and by 20 (24%) in 14 with one, which missed. Its 16 rates of abstraction are off threefold on average, which passed. Its 12 other rates are off twentyfold, and their changes between like cases by 106%, which missed. The worst are its only two of transition metals: Ti(NMe2)4 with NH3 is ten million times too slow, for no known reason, and Fe(CO)4 with H2, which changes spin, 20,000 times too fast. Its 20 activation energies are off by 7 kJ/mol (42%), which missed. In that order CCSD(T), which lacks that Ti case, is off by 6%, 16%, elevenfold, eightfold and 21%. Four more cases have no calculated rate. Nearly all the rates are of silanes and germanes, and none is of Mo, W, Ru, Rh or Ir, nor of an exchange between centres, a silylation, an addition to an oxo or a transfer of O.", "In 47 random cases with a rate, most of them small, a separate search from other random starts gave one over ten times higher in 1 (2%), by 300,000 times, and over ten times lower in 2.", "DFT refines only the potential's lowest saddle for a stage, unless that fails. "], "molecules": {"SiH(N(CH3)2)3": {"spin": "singlet", "reacting_bonds": ["Si–N 1.72 Å, order 1.14"], "charges_e": ["Si +0.41"], "dipole_D": 1.03, "symmetry_number": 3}, "AlH3": {"spin": "singlet", "reacting_bonds": ["Al–H 1.59 Å, order 0.95"], "charges_e": ["Al +0.49"], "dipole_D": 0.0, "symmetry_number": 6}, "SiH2(N(CH3)2)2": {"spin": "singlet", "reacting_bonds": ["Si–H 1.49 Å, order 0.94"], "charges_e": ["Si +0.38"], "dipole_D": 0.93, "symmetry_number": 2}, "AlH2(N(CH3)2)": {"spin": "singlet", "reacting_bonds": ["Al–N 1.77 Å, order 1.20"], "charges_e": ["Al +0.49"], "dipole_D": 1.06, "symmetry_number": 2}}, "reaction_enthalpy_at_298_K_kJ_mol": {"ωB97M-V": -24.2, "PW6B95-D3(BJ)": -30.8, "PBE0-D3(BJ)": -28.3, "r²SCAN-D4": -32.2, "range": "8.0 kJ/mol, 28% of their mean size", "signs": "agree"}, "of_which_zero_point_kJ_mol": 7.4, "reaction_entropy_at_298_K_J_mol_K": 27.4, "ωB97M-V_reaction_free_energy_at_1_bar_kJ_mol": {"100 °C": -34.8, "200 °C": -38.1, "300 °C": -41.4, "400 °C": -44.7}, "paths": [{"whole_spin": "singlet", "tries": 208, "path": "The lowest found. A lower one may exist.", "stages": [{"saddle_between": "the reactants' complex and the products' complex, by descents on the potential, whose saddle is like this one", "imaginary_mode_cm-1": "183i", "enthalpy_over_the_free_reactants_at_298_K_kJ_mol": {"ωB97M-V": -56.5, "PW6B95-D3(BJ)": -71.4, "PBE0-D3(BJ)": -69.2, "r²SCAN-D4": -66.1, "range": "14.9 kJ/mol, 23% of their mean size", "signs": "agree"}, "of_which_zero_point_kJ_mol": 21.2, "entropy_at_298_K_J_mol_K": -186.8, "parting": ["Si–N 1.88 Å, order 0.74", "Al–H 1.76 Å, order 0.44"], "forming": ["Si–H 1.70 Å, order 0.40", "Al–N 1.95 Å, order 0.61"], "other_bonds_between_the_two": ["N–Al 2.43 Å, order 0.21", "Si–Al 2.56 Å, order 0.18"], "charge_on_the_first_reactants_atoms_e": 0.14, "structure_Å": "C 0.00 0.00 0.00; H 0.47 0.77 0.63; H 0.32 -0.99 0.36; H -1.09 0.08 0.13; N 0.38 0.17 -1.39; C -0.43 -0.66 -2.27; H -0.15 -0.51 -3.32; H -0.31 -1.73 -2.02; H -1.51 -0.41 -2.17; Si 1.18 1.66 -1.94; H 0.89 2.52 -0.74; N 0.75 2.82 -3.14; C 0.82 2.64 -4.58; H 1.17 1.64 -4.83; H 1.51 3.38 -5.03; H -0.17 2.79 -5.04; C 0.29 4.15 -2.78; H 0.96 4.93 -3.18; H 0.24 4.26 -1.69; H -0.72 4.34 -3.20; N 2.96 1.30 -1.49; C 3.32 1.40 -0.07; H 2.67 0.75 0.53; H 3.21 2.44 0.29; H 4.36 1.08 0.08; C 3.89 2.08 -2.33; H 4.92 1.72 -2.20; H 3.84 3.15 -2.07; H 3.61 1.96 -3.39; Al 2.58 -0.46 -2.24; H 1.61 0.63 -3.22; H 2.41 -1.67 -1.21; H 3.62 -0.79 -3.42"}], "lowest_complexes_found": [{"what": "the products' complex", "enthalpy_over_the_free_reactants_at_298_K_kJ_mol": {"ωB97M-V": -122.0, "PW6B95-D3(BJ)": -126.0, "PBE0-D3(BJ)": -126.4, "r²SCAN-D4": -127.3, "range": "5.3 kJ/mol, 4% of their mean size", "signs": "agree"}, "entropy_at_298_K_J_mol_K": -179.0, "parting": ["Si–N 2.18 Å, order 0.41", "Al–H 3.58 Å, order 0.00"], "forming": ["Si–H 1.49 Å, order 0.99", "Al–N 1.89 Å, order 0.74"], "other_bonds_between_the_two": ["N–Al 1.97 Å, order 0.59"], "charge_on_the_first_reactants_atoms_e": 0.1}, {"what": "the reactants' complex", "enthalpy_over_the_free_reactants_at_298_K_kJ_mol": {"ωB97M-V": -112.1, "PW6B95-D3(BJ)": -115.3, "PBE0-D3(BJ)": -112.2, "r²SCAN-D4": -112.7, "range": "3.2 kJ/mol, 3% of their mean size", "signs": "agree"}, "entropy_at_298_K_J_mol_K": -168.3, "parting": ["Si–N 1.82 Å, order 0.84", "Al–H 1.60 Å, order 0.92"], "forming": ["Si–H 3.43 Å, order 0.02", "Al–N 2.03 Å, order 0.52"], "charge_on_the_first_reactants_atoms_e": 0.32}]}], "rates": {"°C": [100, 200, 300, 400], "log10_rate_constant_cm3_per_molecule_and_s": {"ωB97M-V": [-9.4, -9.8, -10.6, -11.1], "PW6B95-D3(BJ)": [-9.4, -9.3, -9.5, -10.0], "PBE0-D3(BJ)": [-9.4, -9.3, -9.6, -10.2], "r²SCAN-D4": [-9.4, -9.4, -9.8, -10.4], "range": [0.0, 0.5, 1.1, 1.1]}, "ωB97M-V_log10_chance_per_collision": [0.0, -0.5, -1.3, -1.9], "ωB97M-V_limited_at_300_°C_by": "a saddle", "ωB97M-V_tunnelling_factor_at_the_highest_saddle": [1.0, 1.0, 1.0, 1.0]}, "doubts": ["Some of these results are doubtful; see the notes after them."], "notes_on_the_results": {"doubts": ["Its highest saddle lies below the free reactants in electronic energy, where transition-state theory overstates the rate. No barrier was sought on the way into the complex before it."]}, "run_times": ["search over shapes, conformers and spins, with the learned potential OrbMol-v2 (29 atoms): 83 s on 16 vCPUs (AMD EPYC).", "ωB97X-D3(BJ) relaxations and vibrations, and single points in four functionals, in PySCF (29 atoms): 1,733 s on 16 vCPUs (AMD EPYC).", "search over shapes, conformers and spins, with the learned potential OrbMol-v2, 3 runs (4 to 21 atoms): 13 to 109 s each on 4 vCPUs (AMD EPYC, Intel Xeon).", "ωB97X-D3(BJ) relaxations and vibrations, and single points in four functionals, in PySCF, 2 runs (4 to 12 atoms): 15 to 282 s each on 4 vCPUs (AMD EPYC).", "ωB97X-D3(BJ) relaxations and vibrations, and single points in four functionals, in PySCF (21 atoms): 731 s on 8 vCPUs (AMD EPYC).", "search for a reaction's path, with the learned potential OrbMol-v2, 2 runs (33 atoms): 1,508 to 2,038 s each on 16 vCPUs (AMD EPYC, Intel Xeon).", "ωB97X-D3(BJ) saddle search and vibrations, and single points in four functionals, in PySCF (33 atoms): 3,784 s on 16 vCPUs (AMD EPYC).", "ωB97X-D3(BJ) relaxation of a complex, its vibrations, and single points in four functionals, in PySCF, 2 runs (33 atoms): 3,578 to 3,800 s each on 16 vCPUs (AMD EPYC)."]}